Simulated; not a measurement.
{"formula": "Mo2Mn3Si", "space_group": "P6_3/mmc", "property": "Bader charges", "method": {"name": "r²SCAN, with Bader's analysis of the density", "program": "our DFT code", "known_error": "In our tests on over 100 crystals, our DFT code's and VASP's mean charges of an element differed by 0.01 e in the median, and by about 0.3 e at most, in perchlorates, where our DFT code's match a calculation with all the electrons."}, "notes": ["A Bader charge is not an oxidation state: in a salt it's usually smaller, and in an alloy it also counts how the atoms share the space.", "Our own script averages the atoms' charges, and gives any maximum of the density on a bond between two like atoms of a non-metal or metalloid to those atoms.", "Electrons between the atoms, as in an electride, count as an atom's unless the density has a maximum there.", "The remaining notes are on the crystal's structure and ground state.", "r²SCAN can give a metal moments that are too large, or that the real one lacks, and can choose the wrong order."], "caution": "The crystal's structure or ground state is in some doubt; see the notes after the results.", "values": {"mean_charges_e": {"Mo": 0.3, "Mn": 0.01, "Si": -0.63}, "mean_basin_volumes_Å3": {"Mo": 15.3, "Mn": 11.1, "Si": 13.9}}, "structure": {"cell": {"a": 4.789, "c": 7.828}, "sites": [["Mo", "4f", "1/3", "2/3", 0.0682], ["Mn", "6h", 0.8281, 0.6562, 0.25], ["Si", "2a", 0, 0, 0]], "relaxed_in": "r²SCAN", "starting_structure": "a guess, made by putting other elements into another crystal's structure, and relaxing or resizing it with learned potentials"}, "ground_state": {"method": "r²SCAN", "program": "our DFT code", "energy_above_hull_meV_per_atom": 54, "magnetic_order": "antiferromagnetic"}, "notes_on_the_results": {"notes": ["The remaining notes are on the crystal's structure and ground state.", "In its magnetic order, a distortion shifts atoms by up to 0.04 Å, which is averaged out in the structure that is given."]}, "run_times": {"this_property": ["Our DFT code, r²SCAN single point with Bader charges (24 atoms, 300 k-points, spin-polarised): 1.8 min on 16 vCPUs (Intel Xeon)."]}}